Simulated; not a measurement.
{"material": "P6₃/mmc Hf₂S(0001) on I-42d CuPN₂(100)", "family": "metals on semiconductors and insulators", "design": {"substrate": "CuPN2", "film": "Hf2S", "fit": 1}, "method": "One abrupt interface between two stoichiometric slabs in vacuum, at 0 K, with the film strained to the substrate. Indices are on the axes of each space group's standard setting. Each crystal was relaxed beforehand in r²SCAN+rVV10 in VASP. The learned potential PET-MAD ranked its faces and endings, and with D3 chose the arrangement, and but for magnetic metals and some other magnets set the film's thinning and inner displacements and each slab's far face, which DFT holds as they are. r²SCAN+rVV10 in our DFT code (PAW, 480 eV, dipole correction) relaxed up to 6 Å on each side of the interface, and the same atoms of each slab alone, for up to three pairs of endings. The values are those of the pair with the highest work of separation less the cost of its two cuts, which is the potential's less what the bare slabs gain in DFT. Band edges are those of the unstrained bulk crystals in HSE06, plus any spin–orbit shift from r²SCAN in VASP, lined up by the atoms' potentials in each slab's middle, and followed to the interface along any field there.", "check_against_measurements": {"summary": "The barriers were compared with published measurements on 249 pairs, whatever face was measured and with a pair's two barriers related by its measured gap, and were 0.45 eV off for electrons and 0.53 for holes (root mean square), with the largest misses on wide gaps. Their differences between two substrates under one metal beat predicting none, though for electrons only narrowly without the gaps of over 5 eV, but those between two metals on one substrate didn't: they were 0.44 eV off against 0.38, though 70% of those measured at 0.2 eV or more had the right sign. The works were compared with those of 62 pairs, mostly from liquid drops on ceramics or glass and then raised by 28% (the median by which the solid metals' calculated surface energies exceed their liquids' measured surface tensions), and were 0.76 J/m² too high on average, most of all on nitrides, SiC and diamond, and their differences were worse than predicting none (1.04 against 0.54 J/m²). The dipole is unchecked. Where two metals' barriers were calculated to differ by 0.65 eV or more, the measured difference was typically a third of that, so a ranking of metals is the calculation's, and may not hold in real contacts. The 25 electron barriers that were calculated at 0.6 eV or less, with 1.5 eV or more for holes, were 0.5 eV too low on average. About a fifth of the library was added after this comparison: most of its magnets, ordered alloys and semimetals, every crystal of over 24 atoms, and those with Pr, Nd or a noble gas. Eleven electron barriers with those metals, seven of them Cr's, were then 0.77 eV off, or 0.43 without Cr on BN, which was 2.2 eV too low. Three more were stopped unfinished.", "properties": {"electron barrier": {"bar": "missed, with an error in a change of substrate of 0.63 eV, against a bar of 0.40 and 1.31 for predicting no change", "least_change_taken_as_resolved": "0.65 eV"}, "hole barrier": {"bar": "missed, with an error in a change of substrate of 0.80 eV, against a bar of 0.40 and 1.71 for predicting no change", "least_change_taken_as_resolved": "0.8 eV"}}, "failed": {"a barrier's change between two metals on one substrate": "an error of 0.44 eV, against a bar of 0.40 and 0.38 for predicting no change", "work of separation": "an error in a change of 1.04 J/m², against a bar of 0.45 and 0.54 for predicting no change"}}, "warnings": ["Nothing tests how far the two crystals would react in time, or whether this interface could be grown. Other faces, endings or oxygen contents can give very different values."], "caution": "Some of these results are doubtful; see the notes after them.", "substrate": {"formula": "CuPN2", "space_group": "I-42d", "lattice_lengths_A": [4.45, 4.45, 7.667], "face": "(100)", "cells_in_the_ending": 1, "outer_planes_before_relaxing": "CuP, N at 0.7 Å, N₂ at 1.1 Å, N at 1.5 Å (the cut goes through a plane of Cu₂P₂, and leaves it partly filled, with CuP)", "on_the_relaxed_bare_face": "each element's outermost atom lies at a depth of 0.0 Å for N, 0.6 Å for Cu and 1.0 Å for P", "hse06_gap_eV": 3.29, "r2scan_rvv10_gap_without_spin_orbit_coupling_eV": 2.12, "spin_orbit_coupling_included": true, "bare_ionisation_energy_eV": 6.34, "bare_electron_affinity_eV": 3.05}, "film": {"formula": "Hf2S", "space_group": "P6_3/mmc", "lattice_lengths_A": [3.366, 3.366, 11.71], "face": "(0001)", "cells_in_the_ending": 1, "outer_planes_before_relaxing": "Hf, Hf at 2.3 Å", "on_the_relaxed_bare_face": "each element's outermost atom lies at a depth of 0.0 Å for Hf and 4.1 Å for S", "note": "The lattice lengths are the unstrained crystal's, and the bare levels the strained film's.", "bare_work_function_eV": 4.5}, "fit": "7 cells of Hf₂S(0001) on 2 of CuPN₂(100), with [1-540] along [011], in 68.2 Å² and 170 atoms; the film is strained by −0.1% and −0.6% in the plane and +0.0% along its normal", "values": {"electron_barrier_eV": 1.59, "hole_barrier_eV": 1.7, "work_of_separation_J_per_m2": 4.49, "shortest_distance_across_A": 2.08, "interface_dipole_eV": -0.14}, "standard_errors": {"electron_barrier_eV": 0.06, "hole_barrier_eV": 0.06, "interface_dipole_eV": 0.06}, "definitions": {"electron_barrier_eV": "The substrate's conduction edge less the Fermi level.", "hole_barrier_eV": "The Fermi level less the substrate's valence edge.", "work_of_separation_J_per_m2": "The energy to part the interface into two relaxed slabs, with the film still strained.", "shortest_distance_across_A": "The shortest distance between an atom of the substrate and one of the film.", "interface_dipole_eV": "How far joining raises the film's levels against the substrate's, from where a common vacuum level puts them.", "standard_errors": "Rough allowances for tied endings, a field in a slab, charge in r²SCAN's bands or a semimetal's gap on the k-mesh. They aren't statistical, and leave out the method's own error."}, "search": ["the learned potential PET-MAD, with D3's dispersion, relaxed 64 placings of 2 pairs of endings, and has a work of separation of 4.39 J/m² for this one", "CuPN₂ ends, before relaxing and in one cell of its face, in CuP, N at 0.7 Å, N₂ at 1.1 Å, N at 1.5 Å (the cut goes through a plane of Cu₂P₂, and leaves it partly filled, with CuP)", "Hf₂S ends, before relaxing and in one cell of its face, in Hf, Hf at 2.3 Å"], "other_endings": [], "bonding": "shortest distance across 2.08 Å (Hf–N, the film's atom first); contacts within 1.17 times their covalent radii and 0.7 Å of both atoms' shortest: Hf–N 17.6 per nm² at 2.08–2.83 Å, Hf–P 5.9 per nm² at 2.48–2.92 Å, Hf–Cu 8.8 per nm² at 2.50–2.68 Å", "structure": {"cell_A": [[4.45, 7.667, 0.0], [-4.45, 7.667, 0.0], [0.0, 0.0, 43.2]], "symbols": "Cu P N N N N Cu Cu P P N N N N Cu Cu P P N N N N Cu Cu P P N N N N Cu Cu P P N N N N Cu Cu P P N N N N Cu Cu P P N N N N Cu Cu P P N N N N Cu P Cu P N N N N Cu Cu P P N N N N Cu Cu P P N N N N Cu Cu P P N N N N Cu Cu P P N N N N Cu Cu P P N N N N Cu Cu P P N N N N Cu Cu P P N N N N Cu P S Hf Hf S Hf Hf S Hf Hf S Hf Hf S Hf Hf S Hf Hf S Hf Hf S Hf Hf S Hf Hf S Hf Hf S Hf Hf S Hf Hf S Hf Hf S Hf Hf", "substrate_atoms": 128, "positions_from_the_learned_potential_A": [[-0.63, 8.52, 7.87], [0.56, 11.43, 7.24], [-0.6, 10.48, 7.86], [0.88, 5.03, 8.27], [-2.89, 8.45, 8.26], [3.41, 6.77, 8.77], [-1.95, 11.6, 8.59], [0.78, 9.93, 9.22], [-2.24, 7.64, 9.48], [0.06, 13.46, 9.46], [1.16, 6.66, 10.34], [-1.46, 8.62, 10.61], [-0.73, 12.42, 10.49], [1.14, 2.89, 10.98], [0.01, 7.71, 11.65], [2.28, 5.67, 11.67], [-0.0, 11.5, 11.64], [-2.19, 9.59, 11.66], [-1.1, 10.56, 12.44], [0.74, 4.79, 12.78], [-2.96, 8.63, 12.78], [3.34, 6.71, 13.15], [2.22, 3.83, 13.89], [0.0, 9.58, 13.89], [-2.22, 7.67, 13.89], [0.0, 13.42, 13.89], [1.11, 6.71, 14.62], [-1.49, 8.63, 15.0], [-0.74, 12.46, 15.0], [1.11, 2.88, 15.38], [0.0, 7.67, 16.11], [2.22, 5.75, 16.11], [0.0, 11.5, 16.11], [-2.22, 9.58, 16.11], [-1.11, 10.54, 16.85], [0.74, 4.79, 17.23], [-2.96, 8.63, 17.23], [3.34, 6.71, 17.6], [2.22, 3.83, 18.34], [0.0, 9.58, 18.34], [-2.22, 7.67, 18.34], [0.0, 13.42, 18.34], [1.11, 6.71, 19.07], [-1.49, 8.63, 19.45], [-0.74, 12.46, 19.45], [1.11, 2.89, 19.81], [-0.02, 7.66, 20.53], [2.15, 5.68, 20.55], [0.05, 11.52, 20.55], [-2.21, 9.61, 20.54], [-1.06, 10.55, 21.27], [0.66, 4.72, 21.73], [-2.97, 8.7, 21.67], [3.35, 6.73, 21.84], [-2.13, 11.6, 22.62], [0.07, 9.69, 22.91], [-2.21, 7.71, 22.72], [0.01, 13.52, 22.7], [1.09, 6.6, 23.42], [-1.53, 8.63, 23.94], [-0.71, 12.68, 23.81], [0.6, 2.26, 24.94], [2.05, 5.33, 24.68], [-2.31, 10.16, 24.21], [3.82, 8.52, 7.87], [0.56, 3.77, 7.24], [-0.6, 2.81, 7.86], [0.88, 12.7, 8.27], [1.56, 8.45, 8.26], [-1.04, 6.77, 8.77], [-1.95, 3.93, 8.59], [0.78, 2.26, 9.22], [2.21, 7.64, 9.48], [0.06, 5.79, 9.46], [-3.29, 6.66, 10.34], [2.99, 8.62, 10.61], [-0.73, 4.75, 10.49], [1.14, 10.56, 10.98], [0.01, 0.05, 11.65], [-2.17, 5.67, 11.67], [-0.0, 3.83, 11.64], [2.26, 9.59, 11.66], [-1.1, 2.89, 12.44], [0.74, 12.46, 12.78], [1.49, 8.63, 12.78], [-1.11, 6.71, 13.15], [-2.22, 3.83, 13.89], [0.0, 1.92, 13.89], [2.22, 7.67, 13.89], [0.0, 5.75, 13.89], [-3.34, 6.71, 14.62], [2.96, 8.63, 15.0], [-0.74, 4.79, 15.0], [1.11, 10.54, 15.38], [0.0, 0.0, 16.11], [-2.22, 5.75, 16.11], [0.0, 3.83, 16.11], [2.22, 9.58, 16.11], [-1.11, 2.88, 16.85], [0.74, 12.46, 17.23], [1.49, 8.63, 17.23], [-1.11, 6.71, 17.6], [-2.22, 3.83, 18.34], [0.0, 1.92, 18.34], [2.22, 7.67, 18.34], [0.0, 5.75, 18.34], [-3.34, 6.71, 19.07], [2.96, 8.63, 19.45], [-0.74, 4.79, 19.45], [1.13, 10.55, 19.8], [-4.39, 7.74, 20.51], [-2.21, 5.75, 20.53], [-0.04, 3.8, 20.57], [2.21, 9.57, 20.56], [-1.14, 2.84, 21.34], [0.81, 12.48, 21.66], [1.42, 8.62, 21.65], [-1.12, 6.73, 21.99], [2.16, 11.52, 23.0], [-0.17, 1.98, 23.03], [2.17, 7.54, 22.65], [-0.12, 5.7, 22.83], [-3.36, 6.84, 23.48], [2.9, 8.35, 23.85], [-0.85, 4.94, 24.07], [1.14, 10.51, 24.5], [-2.4, 5.93, 25.08], [1.84, 9.06, 24.93], [-0.78, 10.9, 35.96], [-0.14, 9.07, 34.42], [-2.04, 9.44, 32.01], [-0.75, 10.89, 30.24], [-2.07, 9.31, 28.61], [-0.53, 8.82, 25.97], [1.76, 8.71, 35.96], [2.41, 6.88, 34.42], [0.51, 7.25, 32.01], [1.79, 8.75, 30.26], [0.55, 7.28, 28.59], [2.48, 7.18, 26.37], [-1.42, 7.61, 35.96], [-0.77, 5.79, 34.42], [-2.67, 6.15, 32.01], [-1.42, 7.53, 30.25], [-2.64, 6.02, 28.09], [-0.11, 5.8, 26.16], [1.13, 5.42, 35.96], [1.77, 3.6, 34.42], [-0.13, 3.96, 32.01], [1.16, 5.42, 30.29], [-0.16, 3.98, 28.58], [1.78, 3.4, 26.52], [-2.05, 4.33, 35.96], [-1.41, 2.5, 34.42], [1.14, 10.53, 32.01], [-2.1, 4.34, 30.18], [1.05, 10.47, 28.41], [-1.2, 3.27, 25.63], [0.49, 2.14, 35.96], [-3.31, 7.98, 34.42], [3.68, 8.34, 32.01], [0.51, 2.15, 30.32], [3.75, 8.44, 28.56], [-3.55, 8.08, 25.95], [-0.14, 14.19, 35.96], [0.5, 12.36, 34.42], [-1.4, 12.72, 32.01], [-0.07, 14.18, 30.2], [-1.39, 12.77, 28.56], [0.05, 11.97, 25.63]], "relaxed_positions_A": [[-0.63, 8.52, 7.87], [0.56, 11.43, 7.24], [-0.6, 10.48, 7.86], [0.88, 5.03, 8.27], [-2.89, 8.45, 8.26], [3.41, 6.77, 8.77], [-1.95, 11.6, 8.59], [0.78, 9.93, 9.22], [-2.24, 7.64, 9.48], [0.06, 13.46, 9.46], [1.16, 6.66, 10.34], [-1.46, 8.62, 10.61], [-0.73, 12.42, 10.49], [1.14, 2.89, 10.98], [0.01, 7.71, 11.65], [2.28, 5.67, 11.67], [-0.0, 11.5, 11.64], [-2.19, 9.59, 11.66], [-1.1, 10.56, 12.44], [0.74, 4.79, 12.78], [-2.96, 8.63, 12.78], [3.34, 6.71, 13.15], [2.22, 3.83, 13.89], [0.0, 9.58, 13.89], [-2.22, 7.67, 13.89], [0.0, 13.42, 13.89], [1.11, 6.71, 14.62], [-1.49, 8.63, 15.0], [-0.74, 12.46, 15.0], [1.11, 2.88, 15.38], [0.0, 7.67, 16.11], [2.22, 5.75, 16.11], [0.0, 11.5, 16.11], [-2.22, 9.58, 16.11], [-1.11, 10.54, 16.85], [0.74, 4.79, 17.23], [-2.96, 8.63, 17.23], [3.34, 6.71, 17.6], [2.22, 3.83, 18.34], [0.0, 9.58, 18.34], [-2.22, 7.67, 18.34], [0.0, 13.42, 18.34], [1.11, 6.71, 19.07], [-1.49, 8.63, 19.45], [-0.74, 12.46, 19.45], [1.1, 2.9, 19.85], [-0.03, 7.64, 20.54], [2.16, 5.71, 20.57], [0.04, 11.51, 20.54], [-2.24, 9.58, 20.56], [-1.09, 10.54, 21.27], [0.66, 4.77, 21.75], [-2.97, 8.68, 21.71], [3.35, 6.74, 21.94], [-2.23, 11.48, 22.68], [0.01, 9.65, 22.66], [-2.3, 7.68, 22.8], [-0.05, 13.43, 22.75], [1.13, 6.63, 23.5], [-1.84, 8.47, 24.2], [-0.72, 12.55, 23.88], [0.51, 2.21, 25.09], [2.04, 5.2, 24.72], [-2.4, 10.09, 24.31], [3.82, 8.52, 7.87], [0.56, 3.77, 7.24], [-0.6, 2.81, 7.86], [0.88, 12.7, 8.27], [1.56, 8.45, 8.26], [-1.04, 6.77, 8.77], [-1.95, 3.93, 8.59], [0.78, 2.26, 9.22], [2.21, 7.64, 9.48], [0.06, 5.79, 9.46], [-3.29, 6.66, 10.34], [2.99, 8.62, 10.61], [-0.73, 4.75, 10.49], [1.14, 10.56, 10.98], [0.01, 0.05, 11.65], [-2.17, 5.67, 11.67], [-0.0, 3.83, 11.64], [2.26, 9.59, 11.66], [-1.1, 2.89, 12.44], [0.74, 12.46, 12.78], [1.49, 8.63, 12.78], [-1.11, 6.71, 13.15], [-2.22, 3.83, 13.89], [0.0, 1.92, 13.89], [2.22, 7.67, 13.89], [0.0, 5.75, 13.89], [-3.34, 6.71, 14.62], [2.96, 8.63, 15.0], [-0.74, 4.79, 15.0], [1.11, 10.54, 15.38], [0.0, 0.0, 16.11], [-2.22, 5.75, 16.11], [0.0, 3.83, 16.11], [2.22, 9.58, 16.11], [-1.11, 2.88, 16.85], [0.74, 12.46, 17.23], [1.49, 8.63, 17.23], [-1.11, 6.71, 17.6], [-2.22, 3.83, 18.34], [0.0, 1.92, 18.34], [2.22, 7.67, 18.34], [0.0, 5.75, 18.34], [-3.34, 6.71, 19.07], [2.96, 8.63, 19.45], [-0.74, 4.79, 19.45], [1.13, 10.54, 19.81], [-4.4, 7.71, 20.54], [-2.22, 5.76, 20.57], [-0.04, 3.83, 20.59], [2.23, 9.57, 20.56], [-1.13, 2.86, 21.37], [0.78, 12.44, 21.69], [1.47, 8.58, 21.61], [-1.13, 6.79, 22.06], [2.2, 11.58, 23.08], [-0.35, 2.17, 23.17], [2.19, 7.6, 22.71], [-0.11, 5.77, 22.87], [-3.45, 6.76, 23.5], [2.66, 8.52, 24.01], [-0.85, 5.06, 24.1], [1.56, 10.91, 24.95], [-2.42, 5.95, 25.02], [1.15, 9.36, 24.46], [-0.89, 10.8, 36.01], [-0.24, 8.98, 34.46], [-2.14, 9.34, 32.05], [-0.88, 10.82, 30.27], [-2.2, 9.21, 28.65], [-0.63, 8.69, 26.17], [1.66, 8.61, 36.01], [2.3, 6.79, 34.46], [0.4, 7.15, 32.05], [1.68, 8.64, 30.29], [0.45, 7.14, 28.59], [2.18, 7.38, 26.01], [-1.52, 7.52, 36.01], [-0.88, 5.69, 34.46], [-2.78, 6.06, 32.05], [-1.51, 7.43, 30.29], [-2.68, 5.99, 28.26], [-0.22, 5.53, 26.13], [1.02, 5.33, 36.01], [1.67, 3.5, 34.46], [-0.24, 3.86, 32.05], [1.07, 5.35, 30.34], [-0.23, 3.88, 28.69], [1.72, 3.36, 26.59], [-2.16, 4.23, 36.01], [-1.51, 2.41, 34.46], [1.04, 10.44, 32.05], [-2.2, 4.25, 30.25], [0.94, 10.41, 28.5], [-1.27, 2.66, 26.14], [0.39, 2.04, 36.01], [-3.42, 7.88, 34.46], [3.58, 8.25, 32.05], [0.39, 2.02, 30.36], [3.6, 8.31, 28.54], [-3.63, 7.96, 26.03], [-0.25, 14.09, 36.01], [0.39, 12.26, 34.46], [-1.51, 12.63, 32.05], [-0.18, 14.1, 30.25], [-1.48, 12.77, 28.53], [0.1, 12.14, 25.76]], "largest_force_eV_per_A": 0.079}, "notes_on_the_results": {"known_limit": "Against measurements of liquid metals on crystals with a gap, this method's works of separation did worse than predicting no change. They are those of ideal, clean faces, and can be many times the measured ones, above all on diamond, SiC and nitrides. Our DFT code often warns that a k-mesh, which is shifted off Γ, lacks the crystal's symmetry. For 107 bulk crystals with that warning, the HSE06 gaps were within 0.1 eV of VASP's. Its effect on the slabs is untested. ", "warnings": ["The slab of CuPN₂ carries a field, by which its levels are put 0.41 eV lower at the interface than in its middle. The values are less sure for that.", "Alone, the slab of CuPN₂ has states deep in its gap, as a face that isn't fully reconstructed does. Its bare levels, the dipole and the work may therefore be far from a real surface's, and so may the line-up where the crystals hardly bond.", "The joined cell has rearranged, moving an atom of P in CuPN₂ by 1.2 Å, and another search could end elsewhere.", "Alone, the slab of CuPN₂ has rearranged, moving an atom of Cu by 2.8 Å. Its bare levels are that slab's, and the work is measured against it."]}, "run_times": ["structure search with the learned potential PET-MAD and D3 (170 atoms): 705 s on 16 vCPUs (AMD EPYC).", "r²SCAN+rVV10 potentials and edges of a bulk crystal in our DFT code (8 atoms): 6 s on 16 vCPUs (AMD EPYC).", "HSE06 band edges of a bulk crystal in our DFT code (8 atoms): 8 s on 16 vCPUs (AMD EPYC).", "r²SCAN+rVV10 relaxation of a slab in our DFT code, 3 runs (42 to 170 atoms): 46 to 1,694 s each on 16 vCPUs (Intel Xeon).", "r²SCAN+rVV10 single point of a slab in our DFT code, 3 runs (42 to 170 atoms): 104 to 385 s each on 16 vCPUs (Intel Xeon)."]}